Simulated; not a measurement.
{"reaction": "Ir(acac)(cod) + CH3CH(CH3)OH → Ir(CH3CH(CH3)O)(cod) + Hacac", "what": "Protolysis in the gas: the CH3CH(CH3)O of CH3CH(CH3)OH takes the place of acac on Ir, and that leaves with its H.", "abbreviations": {"Hacac": "acetylacetone (enol), C5H8O2", "acac": "acetylacetonate, C5H7O2", "cod": "1,5-cyclooctadiene, C8H12", "CH3CH(CH3)O": "isopropoxide"}, "about": "One reaction of two uncharged molecules in the gas. The first is a precursor for atomic layer or chemical vapour deposition, a fragment of one or the product of its earlier exchanges, and the other a co-reactant, etchant, by-product or radical that it may meet. Such reactions run where doses overlap, and are only analogues of those on a surface. The reaction was listed by rule, so the same pair may react faster in another way, and its molecules may never have been made. Each is taken as a monomer, though some, such as BH3 and many of Al's, dimerise. Formulas show which atoms are joined, and no multiple bonds.", "method": {"program": "PySCF 2.15.1, in Gaussian basis sets with density fitting. Elements beyond Kr have scalar-relativistic core potentials, and lighter ones no relativity.", "search": "The learned potential OrbMol-v2 searched each molecule's shapes, conformers and spins. It sought the path from random guesses with the bonds half made, and by drawing the free molecules together, and followed each saddle down on both sides. Isomers of one complex are taken to interconvert freely.", "structures": "The lowest few forms of each molecule and the lowest path's saddles were relaxed in ωB97X-D3(BJ), in def2-TZVP with def2-SVP on C and H. So were that path's intermediates, and the reactants' complex and the deepest one where the potential binds them by over 34 kJ/mol, in one whole spin. That functional also gave the harmonic vibrations (by finite differences), the dipoles, the Mayer bond orders and the Hirshfeld charges, whose free atoms are spherical, spin-restricted Hartree–Fock ones.", "energies": "Single points on those structures in def2-TZVPD, with no counterpoise correction. ωB97M-V is the main method, and each molecule has the spin that is lowest in it. Open shells are unrestricted, and so is a singlet saddle, pair's complex or molecule with a partly filled d shell, where ωB97X-D3(BJ) finds that lower. Those states were tested for stability only in that functional, from which the others start. The d⁰ molecules of Cr, Ru and Os were tested too, unless a doubt says otherwise, but are taken as open shells only where all four functionals prefer that by 8 kJ/mol or more, since exact exchange favours it. Other singlet molecules are restricted and untested. r²SCAN has no exact exchange, and usually puts barriers too low. Spin–orbit coupling is left out, but for the levels of free O, OH and halogen atoms, which are from separate first-order PBE0 runs in our DFT code.", "thermal_terms": "Ideal gases at 1 bar, of rigid rotors with unscaled harmonic vibrations, each in one conformer. The entropy of modes under about 100 cm⁻¹ is damped by Grimme's formula. All the methods share these terms.", "rates": "Transition-state theory from the free reactants over each saddle, with Eckart's tunnelling. That is in series with their meeting, as hard spheres 5 Å across, and with the products' parting, by detailed balance with such a meeting (or for a single product, with its falling apart at kT/h). They're forward rates, in the limit of high pressure, with any complex in a steady state. An error of 10 kJ/mol changes one eightfold at 300 °C. The shared entropies' error can be tenfold too, and isn't in the spread."}, "known_errors": ["Against measurements on small molecules, ωB97M-V missed three of our five marks. Its reaction enthalpies are off by 7 kJ/mol on average (8%) in 27 cases with no transition metal, which passed, and by 20 (24%) in 14 with one, which missed. Its 16 rates of abstraction are off threefold on average, which passed. Its 12 other rates are off twentyfold, and their changes between like cases by 106%, which missed. The worst are its only two of transition metals: Ti(NMe2)4 with NH3 is ten million times too slow, for no known reason, and Fe(CO)4 with H2, which changes spin, 20,000 times too fast. Its 20 activation energies are off by 7 kJ/mol (42%), which missed. In that order CCSD(T), which lacks that Ti case, is off by 6%, 16%, elevenfold, eightfold and 21%. Four more cases have no calculated rate. Nearly all the rates are of silanes and germanes, and none is of Mo, W, Ru, Rh or Ir, nor of an exchange between centres, a silylation, an addition to an oxo or a transfer of O.", "In 47 random cases with a rate, most of them small, a separate search from other random starts gave one over ten times higher in 1 (2%), by 300,000 times, and over ten times lower in 2.", "DFT refines only the potential's lowest saddle for a stage, unless that fails. "], "molecules": {"Ir(acac)(cod)": {"spin": "singlet", "reacting_bonds": ["Ir–O 2.06 Å, order 0.44; summed over that group's 2 donor atoms, 0.87"], "charges_e": ["Ir +0.20"], "dipole_D": 1.87, "symmetry_number": 2}, "CH3CH(CH3)OH": {"spin": "singlet", "reacting_bonds": ["H–O 0.96 Å, order 0.98"], "dipole_D": 1.7, "symmetry_number": 1}, "Ir(CH3CH(CH3)O)(cod)": {"spin": "singlet", "reacting_bonds": ["Ir–O 1.98 Å, order 0.70"], "charges_e": ["Ir +0.22"], "dipole_D": 2.32, "symmetry_number": 1}, "Hacac": {"spin": "singlet", "reacting_bonds": ["H–O 1.01 Å, order 0.86"], "dipole_D": 3.23, "symmetry_number": 1}}, "reaction_enthalpy_at_298_K_kJ_mol": {"ωB97M-V": 137.6, "PW6B95-D3(BJ)": 132.4, "PBE0-D3(BJ)": 128.8, "r²SCAN-D4": 129.0, "range": "8.8 kJ/mol, 7% of their mean size", "signs": "agree"}, "of_which_zero_point_kJ_mol": -3.4, "reaction_entropy_at_298_K_J_mol_K": 6.4, "ωB97M-V_reaction_free_energy_at_1_bar_kJ_mol": {"100 °C": 135.2, "200 °C": 134.6, "300 °C": 134.1, "400 °C": 133.5}, "paths": [{"whole_spin": "singlet", "tries": 76, "path": "The lowest found. A lower one may exist.", "stages": [{"no_barrier": "On the potential the free products can fall together into the reactants' complex with no barrier. ωB97X-D3(BJ) single points at 20 places on that approach, from +8 to -174 kJ/mol over those molecules in their lowest spins, show none over 4 kJ/mol, though one between two of them wouldn't show, and that functional and basis tend to bind more than ωB97M-V does."}], "lowest_complexes_found": [{"what": "the reactants' complex", "enthalpy_over_the_free_reactants_at_298_K_kJ_mol": {"ωB97M-V": -34.1, "PW6B95-D3(BJ)": -32.0, "PBE0-D3(BJ)": -31.8, "r²SCAN-D4": -32.4, "range": "2.3 kJ/mol, 7% of their mean size", "signs": "agree"}, "entropy_at_298_K_J_mol_K": -168.3, "parting": ["Ir–O 2.06 Å, order 0.44; summed over that group's 2 donor atoms, 0.85", "H–O 0.97 Å, order 0.95"], "forming": ["Ir–O 3.93 Å, order 0.00", "H–O 2.01 Å, order 0.03"], "charge_on_the_first_reactants_atoms_e": 0.07}]}], "rates": {"no_saddle": "The methods enter only by the reaction's free energy, so their agreement says nothing of the rate's error.", "°C": [100, 200, 300, 400], "log10_rate_constant_cm3_per_molecule_and_s": {"ωB97M-V": [-28.5, -24.4, -21.7, -19.8], "PW6B95-D3(BJ)": [-27.8, -23.8, -21.3, -19.4], "PBE0-D3(BJ)": [-27.3, -23.4, -20.9, -19.2], "r²SCAN-D4": [-27.3, -23.5, -20.9, -19.2], "range": [1.2, 1.0, 0.8, 0.6]}, "ωB97M-V_log10_chance_per_collision": [-19.0, -14.9, -12.3, -10.4], "ωB97M-V_limited_at_300_°C_by": "the products' parting, so this is only a ceiling, and the need to line up can make the real rate far lower"}, "run_times": ["search over shapes, conformers and spins, with the learned potential OrbMol-v2, 2 runs (32 to 35 atoms): 185 to 199 s each on 16 vCPUs (AMD EPYC).", "ωB97X-D3(BJ) relaxations and vibrations, and single points in four functionals, in PySCF, 2 runs (32 to 35 atoms): 3,843 to 6,619 s each on 16 vCPUs (AMD EPYC).", "search over shapes, conformers and spins, with the learned potential OrbMol-v2, 2 runs (12 to 15 atoms): 19 to 67 s each on 4 vCPUs (AMD EPYC).", "ωB97X-D3(BJ) relaxations and vibrations, and single points in four functionals, in PySCF (12 atoms): 201 s on 4 vCPUs (AMD EPYC).", "ωB97X-D3(BJ) relaxations and vibrations, and single points in four functionals, in PySCF (15 atoms): 399 s on 8 vCPUs (AMD EPYC).", "search for a reaction's path, with the learned potential OrbMol-v2 (47 atoms): 3,590 s on 16 vCPUs (AMD EPYC).", "ωB97X-D3(BJ) single points along a path, in PySCF (47 atoms): 3,077 s on 32 vCPUs (AMD EPYC).", "ωB97X-D3(BJ) relaxation of a complex, its vibrations, and single points in four functionals, in PySCF (47 atoms): 20,521 s on 32 vCPUs (AMD EPYC)."]}